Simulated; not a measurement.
{"series": "Selective deposition: SiH₂I₂ [diiodosilane] on a layer of SiMe₃(NMe₂) [(dimethylamino)trimethylsilane] on each surface", "what_changes": "the surface", "about": "These values are gathered from the members' own records, and the series may have further members that aren't given here. A pair of members is compared in the methods that have both. The methods disagree on it if two put it in opposite orders, each by more than any stated margin, and it's otherwise too close to tell if one is within that margin. Signs are counted likewise. A percentage is null where the mean size is within the margin. Agreement between methods doesn't show that they're right.", "quantities": [{"quantity": "the whole precursor's adsorption energy on the full layer, in eV", "methods_and_checks": ["Plane-wave PAW DFT on slabs in the DFT code. Learned potentials proposed the structures, r²SCAN+rVV10 converged them, and any other method is a single point on those. Energies have no zero-point terms. Each member has the fastest of its searched reactions, by transition-state theory at 250 °C and 10 Pa, so the sort can change along the series. A product can fall back until its by-product leaves, or until a further step uses it up, which is assumed to take a second. An H atom that splits off an arriving molecule on a metal is assumed not to return. The layer is one packing in a small periodic cell, on an ideal slab, and a missing molecule repeats in every cell. A real layer has a range of gaps, and boundaries and dirt, and can spread aside to make room. A co-reactant can also change it, as by hydrolysing a silane's remaining ligands. So these numbers don't say whether a real film grows. No barrier in a layer has been checked against a measurement. Forty cases on layers were searched again, from another seed and with twice the effort. In r²SCAN+rVV10, 76 bound states moved by 0.06 eV on average (5% of the binding), and three were lower by 0.2 to 0.9 eV. 126 reactions' tops moved by 0.15 eV (13% of their mean distance from the gas's level): 12 were lower by 0.2 to 1.3 eV, and 14 higher by 0.2 to 1.0. So the fastest rate at 250 °C moved over a hundredfold on 17 of 75 faces. Both searches share their potentials and their rules for sites, and can miss the same path. These are calculated steps on ideal slabs, and no forecast of whether or where a film grows, even where the methods agree. A rule that we built on such steps called 22 of 50 published cases of selective deposition rightly (44%), where always saying “no selectivity” gets 25."], "members": [{"member": "amorphous SiO₂ with 4.1 OH per nm²", "r²SCAN+rVV10": -0.42, "rev-vdW-DF2": -0.39, "optB88-vdW": -0.58, "HSE06-D3(BJ)": -0.61, "ωB97M-V": -0.5}, {"member": "bare W(110)", "r²SCAN+rVV10": -0.43, "rev-vdW-DF2": -0.39, "optB88-vdW": -0.56}, {"member": "methylated amorphous SiO₂ (a model of SiOCH), with 2.8 Si–CH₃ and 1.4 OH per nm²", "r²SCAN+rVV10": -0.5, "rev-vdW-DF2": -0.48, "optB88-vdW": -0.72, "HSE06-D3(BJ)": -0.79, "ωB97M-V": -0.64}], "agreement": {"margin": 0.1, "all methods": {"on_each_member's_sign": {"agree": 3, "disagree": 0}, "on_each_pair's_order": {"agree": 0, "disagree": 0, "too_close_to_tell": 3}}, "rev-vdW-DF2 against r²SCAN+rVV10": {"on_each_member's_sign": {"agree": 3, "disagree": 0}, "on_each_pair's_order": {"agree": 0, "disagree": 0, "too_close_to_tell": 3}, "mean_difference": 0.03, "mean_absolute_difference_as_percent_of_the_mean_size": 6.7, "mean_absolute_difference_in_changes_between_members_as_percent_of_their_mean_size": null}, "optB88-vdW against r²SCAN+rVV10": {"on_each_member's_sign": {"agree": 3, "disagree": 0}, "on_each_pair's_order": {"agree": 0, "disagree": 0, "too_close_to_tell": 3}, "mean_difference": -0.17, "mean_absolute_difference_as_percent_of_the_mean_size": 37.8, "mean_absolute_difference_in_changes_between_members_as_percent_of_their_mean_size": null}, "HSE06-D3(BJ) against r²SCAN+rVV10": {"on_each_member's_sign": {"agree": 2, "disagree": 0}, "on_each_pair's_order": {"agree": 0, "disagree": 0, "too_close_to_tell": 1}, "mean_difference": -0.24, "mean_absolute_difference_as_percent_of_the_mean_size": 52.2, "mean_absolute_difference_in_changes_between_members_as_percent_of_their_mean_size": null}, "ωB97M-V against r²SCAN+rVV10": {"on_each_member's_sign": {"agree": 2, "disagree": 0}, "on_each_pair's_order": {"agree": 0, "disagree": 0, "too_close_to_tell": 1}, "mean_difference": -0.11, "mean_absolute_difference_as_percent_of_the_mean_size": 23.9, "mean_absolute_difference_in_changes_between_members_as_percent_of_their_mean_size": null}}}, {"quantity": "the energy of the fastest reaction's top on the full layer, from the reactants, in eV", "methods_and_checks": ["Plane-wave PAW DFT on slabs in the DFT code. Learned potentials proposed the structures, r²SCAN+rVV10 converged them, and any other method is a single point on those. Energies have no zero-point terms. Each member has the fastest of its searched reactions, by transition-state theory at 250 °C and 10 Pa, so the sort can change along the series. A product can fall back until its by-product leaves, or until a further step uses it up, which is assumed to take a second. An H atom that splits off an arriving molecule on a metal is assumed not to return. The layer is one packing in a small periodic cell, on an ideal slab, and a missing molecule repeats in every cell. A real layer has a range of gaps, and boundaries and dirt, and can spread aside to make room. A co-reactant can also change it, as by hydrolysing a silane's remaining ligands. So these numbers don't say whether a real film grows. No barrier in a layer has been checked against a measurement. Forty cases on layers were searched again, from another seed and with twice the effort. In r²SCAN+rVV10, 76 bound states moved by 0.06 eV on average (5% of the binding), and three were lower by 0.2 to 0.9 eV. 126 reactions' tops moved by 0.15 eV (13% of their mean distance from the gas's level): 12 were lower by 0.2 to 1.3 eV, and 14 higher by 0.2 to 1.0. So the fastest rate at 250 °C moved over a hundredfold on 17 of 75 faces. Both searches share their potentials and their rules for sites, and can miss the same path. These are calculated steps on ideal slabs, and no forecast of whether or where a film grows, even where the methods agree. A rule that we built on such steps called 22 of 50 published cases of selective deposition rightly (44%), where always saying “no selectivity” gets 25."], "members": [{"member": "amorphous SiO₂ with 4.1 OH per nm²", "note": "O–H* + SiH₂I₂ → O–SiH₂I* + HI.", "r²SCAN+rVV10": 1.14, "rev-vdW-DF2": 1.27, "optB88-vdW": 1.02, "HSE06-D3(BJ)": 0.96, "ωB97M-V": 0.95}, {"member": "bare W(110)", "note": "[C₅H₁₄NSi]* + SiH₂I₂ → I* + [C₅H₁₄NSi]SiH₂I*, where the inhibitor's group is in square brackets. Its product has no bond to the surface, and may desorb. Somewhere on its path other bonds changed too, or an inhibitor was pushed up.", "r²SCAN+rVV10": 0.19, "rev-vdW-DF2": 0.21, "optB88-vdW": 0.12}, {"member": "methylated amorphous SiO₂ (a model of SiOCH), with 2.8 Si–CH₃ and 1.4 OH per nm²", "note": "O–H* + SiH₂I₂ → O–SiH₂I* + HI.", "r²SCAN+rVV10": 0.81, "rev-vdW-DF2": 0.83, "optB88-vdW": 0.65, "HSE06-D3(BJ)": 0.66, "ωB97M-V": 0.78}], "agreement": {"margin": 0.1, "all methods": {"on_each_member's_sign": {"agree": 3, "disagree": 0}, "on_each_pair's_order": {"agree": 3, "disagree": 0}}, "rev-vdW-DF2 against r²SCAN+rVV10": {"on_each_member's_sign": {"agree": 3, "disagree": 0}, "on_each_pair's_order": {"agree": 3, "disagree": 0}, "mean_difference": 0.0567, "mean_absolute_difference_as_percent_of_the_mean_size": 7.9, "mean_absolute_difference_in_changes_between_members_as_percent_of_their_mean_size": 11.6}, "optB88-vdW against r²SCAN+rVV10": {"on_each_member's_sign": {"agree": 3, "disagree": 0}, "on_each_pair's_order": {"agree": 3, "disagree": 0}, "mean_difference": -0.117, "mean_absolute_difference_as_percent_of_the_mean_size": 16.4, "mean_absolute_difference_in_changes_between_members_as_percent_of_their_mean_size": 9.5}, "HSE06-D3(BJ) against r²SCAN+rVV10": {"on_each_member's_sign": {"agree": 2, "disagree": 0}, "on_each_pair's_order": {"agree": 1, "disagree": 0}, "mean_difference": -0.165, "mean_absolute_difference_as_percent_of_the_mean_size": 16.9, "mean_absolute_difference_in_changes_between_members_as_percent_of_their_mean_size": 9.1}, "ωB97M-V against r²SCAN+rVV10": {"on_each_member's_sign": {"agree": 2, "disagree": 0}, "on_each_pair's_order": {"agree": 1, "disagree": 0}, "mean_difference": -0.11, "mean_absolute_difference_as_percent_of_the_mean_size": 11.3, "mean_absolute_difference_in_changes_between_members_as_percent_of_their_mean_size": 48.5}}}, {"quantity": "the whole precursor's adsorption energy on the layer with one molecule missing, in eV", "methods_and_checks": ["Plane-wave PAW DFT on slabs in the DFT code. Learned potentials proposed the structures, r²SCAN+rVV10 converged them, and any other method is a single point on those. Energies have no zero-point terms. Each member has the fastest of its searched reactions, by transition-state theory at 250 °C and 10 Pa, so the sort can change along the series. A product can fall back until its by-product leaves, or until a further step uses it up, which is assumed to take a second. An H atom that splits off an arriving molecule on a metal is assumed not to return. The layer is one packing in a small periodic cell, on an ideal slab, and a missing molecule repeats in every cell. A real layer has a range of gaps, and boundaries and dirt, and can spread aside to make room. A co-reactant can also change it, as by hydrolysing a silane's remaining ligands. So these numbers don't say whether a real film grows. No barrier in a layer has been checked against a measurement. Forty cases on layers were searched again, from another seed and with twice the effort. In r²SCAN+rVV10, 76 bound states moved by 0.06 eV on average (5% of the binding), and three were lower by 0.2 to 0.9 eV. 126 reactions' tops moved by 0.15 eV (13% of their mean distance from the gas's level): 12 were lower by 0.2 to 1.3 eV, and 14 higher by 0.2 to 1.0. So the fastest rate at 250 °C moved over a hundredfold on 17 of 75 faces. Both searches share their potentials and their rules for sites, and can miss the same path. These are calculated steps on ideal slabs, and no forecast of whether or where a film grows, even where the methods agree. A rule that we built on such steps called 22 of 50 published cases of selective deposition rightly (44%), where always saying “no selectivity” gets 25."], "members": [{"member": "amorphous SiO₂ with 4.1 OH per nm²", "r²SCAN+rVV10": -0.51, "rev-vdW-DF2": -0.48, "optB88-vdW": -0.68, "HSE06-D3(BJ)": -0.7, "ωB97M-V": -0.6}, {"member": "bare W(110)", "r²SCAN+rVV10": -3.59, "rev-vdW-DF2": -3.22, "optB88-vdW": -3.12}], "agreement": {"margin": 0.1, "all methods": {"on_each_member's_sign": {"agree": 2, "disagree": 0}, "on_each_pair's_order": {"agree": 1, "disagree": 0}}, "rev-vdW-DF2 against r²SCAN+rVV10": {"on_each_member's_sign": {"agree": 2, "disagree": 0}, "on_each_pair's_order": {"agree": 1, "disagree": 0}, "mean_difference": 0.2, "mean_absolute_difference_as_percent_of_the_mean_size": 9.8, "mean_absolute_difference_in_changes_between_members_as_percent_of_their_mean_size": 11.0}, "optB88-vdW against r²SCAN+rVV10": {"on_each_member's_sign": {"agree": 2, "disagree": 0}, "on_each_pair's_order": {"agree": 1, "disagree": 0}, "mean_difference": 0.15, "mean_absolute_difference_as_percent_of_the_mean_size": 15.6, "mean_absolute_difference_in_changes_between_members_as_percent_of_their_mean_size": 20.8}}}]}